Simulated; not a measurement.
{"property": "local vibrational modes of a defect", "host": "β-Ga₂O₃", "formula": "Ga2O3", "defect": "C on a site of O paired with C on a site of O", "symbol": "C_O–C_O", "charge": "-1", "space_group_of_the_host": "C2/m", "series": ["Local modes of C on a site of O paired with another defect, in β-Ga₂O₃", "Local modes of C_O–C_O in β-Ga₂O₃, by charge", "Local modes of C_O–C_O(-1) across hosts"], "method": "Every value is calculated by DFT, and not measured, in the plane-wave PAW program VASP 6.6.1, and is in the meta-GGA r²SCAN unless it's under another method's name. The cell has 80 sites, on the lattice of r²SCAN in our DFT code, with one mean-value k-point, a cutoff of 500 eV and the PAW files C_GW_new, Ga_d_GW and O_GW_new. Its charge has a uniform background, and its forces no correction for that. Each run began with a rough one in PBEsol, from neutral atoms, whose mismatch in charge can set off a BRMIX warning there. The form and spin that it starts from were the lowest at this charge in HSE06, in a search of many sites, shapes and spins in our DFT code, on an earlier build, in which this charge is stable for some Fermi levels. That leaves out states whose carrier spreads into the host's bands. Such a search misses a lower form in about 4% of cases. r²SCAN relaxed that start, and moved each light atom (C#2 and C#1) by ±0.02 Å along three axes. The other force constants began as the perfect supercell's in r²SCAN, with guessed springs for new bonds. Those that a local mode needs were then calculated, by further moves along it, until at least 95% of it lay along calculated moves. That analysis is by our own code. To compare methods, the screened hybrid HSE06 and the GGAs PBEsol and RPBE were each set to relax the defect in that cell, and to move it there along the highest of those modes, up to three (only the highest of a degenerate set), allowing for a small change in their shape. All keep that one lattice. Each method's own would change its values. There is no dispersion term, spin–orbit coupling, temperature or zero-point expansion of the lattice.", "lab_check": "For modes of heavier atoms, r²SCAN passed a check against 45 measured lines in semiconductors, with none in an oxide. It found no mode for one. Its harmonic values of the rest were 2.0% off on average and 9% at worst, and its changes between defects in one host were 8% off, with the right sign in 269 of the 270 that were over 3%. HSE06 was about 2% off, and PBEsol and RPBE 3 to 4% too low. Over both H and heavier atoms, 45 isotope shifts were 4.6% off. Most of the measured lines were read in abstracts, reviews and tables, and no mode in a gap of the host's bands was among them.", "known_error": "In 95 defects in oxides, nitrides and other crystals with wide gaps, a cell of about twice this size changed local modes by 0.5% on average and 2.6% at most, but for one that relaxed otherwise. A 2×2×2 k-mesh changed those of about 120 defects by 0.2% on average and 3% at most. Harder PAW files at 950 eV changed 115 defects' modes by 0.5% on average and 7% at most. Moving every atom changed three defects' by at most 0.2%. A mode near a band's edge can count as local in one cell and not in another, and one can be missed if it's weakly localised, above all in a gap, or if it lies mostly on a displaced neighbour. Under 1,000 cm⁻¹ HSE06's values, which come from its forces, are now and then rough. ", "definitions": "A local mode here lies outside the perfect crystal's phonon bands (over 1% above their top, or in a gap and 2.5% clear of them), and has at least 30% of its kinetic energy on the light atoms and their neighbours. The defect's other atoms may have modes of their own, which are given apart, and only where they were calculated and lie over 2% above the bands. The point group is that of the atoms within about 3 Å of the defect, to 0.05 Å. Modes that it makes degenerate are given as one, at their mean, since the cell's shape and its k-points can split them, and can lower the point group too. Wavenumbers are harmonic unless they're called anharmonic, and are for each element's commonest isotope. Whether a mode shows in infrared absorption or Raman scattering isn't calculated. A light atom's force constants and own wavenumbers are with every other atom held, along its three principal axes, and aren't lines of a spectrum. Its quartiles are those of the wavenumbers among which its kinetic energy along that axis is shared once all atoms move. Inside the host's bands these are rough, since they rest mostly on the perfect crystal's force constants, and are no sharp lines. A small v is a vacancy.", "structure_in_r²SCAN": {"shape": "One C lies 0.68 Å from a 3-fold site of O, with 1 C at 1.47 Å and 3 Ga at 1.98 to 1.99 Å. One C lies 0.68 Å from a 3-fold site of O, with 1 C at 1.47 Å and 3 Ga at 1.98 to 1.99 Å. Those two atoms are 1.47 Å apart.", "point_group": "Ci, but within 0.15 Å of C2h", "atoms_Å": {"C#1": "0.000 0.000 0.000", "C#2": "-0.449 -0.012 1.399", "Ga#3": "-0.951 -1.472 -0.923", "Ga#4": "0.502 1.460 2.321", "Ga#5": "-0.935 1.483 -0.925", "Ga#6": "0.486 -1.494 2.323", "Ga#7": "-2.415 -0.018 1.712", "Ga#8": "1.966 0.006 -0.314"}, "largest_force_left_eV/Å": 0.007}, "electrons_in_r²SCAN": {"net_spin_μB": 1, "moments_in_the_atoms'_spheres_μB": {"C#1": 0.17, "C#2": 0.17, "Ga#3": 0.07, "Ga#4": 0.07, "Ga#5": 0.08, "Ga#6": 0.08}, "least_gap_within_one_spin_at_the_k_point_eV": 0.98, "energies_of_other_net_spins_above_it_unrelaxed_eV": {"3 μB": 2.81}}, "top_of_the_host's_phonon_bands_in_r²SCAN": "809 cm⁻¹, from the force constants of a perfect cell of 170 sites. Those lack the long-range field of the longest longitudinal optical waves, which may lie higher, or in a gap. Without that field a gap among the optical bands can also close, and a mode in it then isn't listed.", "local_modes": [{"r²SCAN_wavenumber_cm⁻¹": 1119, "degeneracy": 1, "lies": "38% above the host's phonon bands", "motion": "It mainly stretches C#1–C#2.", "shares_of_its_kinetic_energy": {"C#1": 0.5, "C#2": 0.5}, "moves_for_a_longest_of_1": {"C#1": "0.35 0.01 -0.93", "C#2": "-0.36 -0.01 0.93"}, "changes_of_bonds_with_those_moves": {"C#1–C#2": 2.0, "C#2–Ga#4": -0.27, "C#2–Ga#6": -0.28, "C#2–Ga#7": -0.51, "C#1–Ga#3": -0.27, "C#1–Ga#5": -0.28, "C#1–Ga#8": -0.51}, "isotopes_in_r²SCAN": [{"change": "¹³C in place of ¹²C at C#2 and C#1", "wavenumber_cm⁻¹": 1075, "shift_cm⁻¹": -43.9}], "by_method_cm⁻¹": {"r²SCAN": 1119, "HSE06": 1164, "PBEsol": 1123, "RPBE": 1120}, "methods'_range_as_%_of_their_mean": 4.0}], "light_atoms_in_r²SCAN": [{"atom": "C#2", "neighbours_Å": {"C#1": 1.469, "Ga#4": 1.98, "Ga#6": 1.982, "Ga#7": 1.991}, "principal_axes": [{"axis": "-0.46 -0.01 0.89", "force_constant_eV/Å²": 32.5, "own_wavenumber_cm⁻¹": 858, "quartiles_cm⁻¹": [490, 730, 1120]}, {"axis": "-0.89 0.00 -0.46", "force_constant_eV/Å²": 23.5, "own_wavenumber_cm⁻¹": 729, "quartiles_cm⁻¹": [700, 740, 820]}, {"axis": "0.00 1.00 0.01", "force_constant_eV/Å²": 17.0, "own_wavenumber_cm⁻¹": 620, "quartiles_cm⁻¹": [590, 620, 650]}]}, {"atom": "C#1", "neighbours_Å": {"C#2": 1.469, "Ga#3": 1.98, "Ga#5": 1.982, "Ga#8": 1.991}, "principal_axes": [{"axis": "-0.46 -0.01 0.89", "force_constant_eV/Å²": 32.5, "own_wavenumber_cm⁻¹": 858, "quartiles_cm⁻¹": [490, 730, 1120]}, {"axis": "-0.89 0.00 -0.46", "force_constant_eV/Å²": 23.4, "own_wavenumber_cm⁻¹": 729, "quartiles_cm⁻¹": [700, 730, 820]}, {"axis": "0.00 1.00 0.01", "force_constant_eV/Å²": 16.9, "own_wavenumber_cm⁻¹": 619, "quartiles_cm⁻¹": [590, 620, 650]}]}], "bonds_by_method_Å": {"C#1–C#2": {"r²SCAN": 1.469, "HSE06": 1.464, "PBEsol": 1.466, "RPBE": 1.469}}, "host_crystal": {"primitive_cell_Å": ["0.0000 3.0398 0.0000", "-1.3888 0.0000 5.6410", "6.1283 -1.5199 0.0022"], "supercell_matrices": {"80 sites": [[-1, 1, -1], [2, 0, -1], [-3, -1, -1]]}}, "run_times": ["r²SCAN relaxation, force constants and local modes, in VASP, in the small cell (80 atoms): 5,042 s on 16 vCPUs (AMD EPYC).", "HSE06 relaxation and displacements, in VASP, in the small cell (80 atoms): 4,575 s on 32 vCPUs (Intel Xeon).", "PBEsol relaxation and displacements, in VASP, in the small cell (80 atoms): 596 s on 16 vCPUs (AMD EPYC).", "RPBE relaxation and displacements, in VASP, in the small cell (80 atoms): 1,074 s on 16 vCPUs (AMD EPYC).", "r²SCAN single point at another spin, in VASP, in the small cell (80 atoms): 285 s on 16 vCPUs (Intel Xeon)."]}